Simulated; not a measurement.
{"property": "nucleation of a metal on a surface: a small cluster, flat against heaped", "metal": "Ir", "atoms": 3, "substrate": "bare wurtzite ZnO(10-10)", "series": ["Ir clusters on bare wurtzite ZnO(10-10), by the number of atoms", "Clusters of 3 atoms on bare wurtzite ZnO(10-10), by the metal", "Clusters of 3 Ir atoms, by the substrate"], "slab": "The slab was cut from the bulk crystal, with 4 bilayers, of which the lowest 2 are held. Its back is bare and relaxed. Its cell has 128 atoms.", "method": "Plane-wave PAW DFT, with a dipole correction, a 2×2 k-mesh shifted off Γ and 0.03 eV of Gaussian smearing, from which the energies are extrapolated to none. r²SCAN+rVV10 (cutoff 570 eV) chose the structures. PBEsol (510 eV) and rev-vdW-DF2 (510 eV) relaxed those again wherever they give a value, with no wider search. All are on r²SCAN+rVV10's lattice. In the DFT code each final energy had a search for lower electronic states with collinear spins, which doesn't try every magnetic order. There is no spin–orbit, zero-point or thermal term, and no vibrations were calculated. The free atom is in each method's lowest state, which needn't be the real atom's.", "search": "The learned potentials PET-MAD-S v1.6.0 and PET-OMat-S v1.0.0 (with D3) and a third one relaxed 390 random, grown and altered starts, and any that split or came within 4.3 Å of its periodic image was dropped. r²SCAN+rVV10 at 450 eV on a 1×1 k-mesh shifted off Γ began to relax 20 of their low structures, and went on with 5, of which 3 had the full settings. A potential also chose some of the relaxations' steps, but every structure here ends on DFT's own forces (at most 0.06 eV/Å, or 0.08 in the other relaxed methods).", "definitions": "A cluster is heaped if an atom sits on top of others, or stands over 1.2 Å above one and clearly further from the slab, so an upright one counts. Any other is called flat, and can be tilted, puckered or even three-dimensional. Either may be a saddle. One under which a bond of the slab has parted counts apart, as reacted. Reactions, alloying and defects weren't searched for. But for their difference, the energies are of the lower of flat and heaped, and a positive binding is a gain.", "known_errors": "This method missed our own marks against measurements. In r²SCAN+rVV10, dimers' binding on metals had a median error of 47% (0.09 eV; always guessing the measured median gives 34%), too strong in 6 of 14, with the right sign in 10 of 11 changes over 0.1 eV. Lone atoms' binding, nearly all on metals, had a median error of 26% (0.53 eV; always guessing the measured median gives 15%), too strong in 21 of 26, with the right sign in 48 of 62 changes over 0.1 eV. Whether the flat cluster of six is the lower gave the observed wetting in 50 of 59 pairs, and wrongly said 'wets' in 9 and 'does not wet' in 0, while guessing that metals alone are wetted gets 50. No nitride, silica or passivated face was among these. A search of twice the effort from another seed, on 25 random pairs of this sort, ended over 0.1 eV lower for 8 of 129 structures and as much higher for 1 (by at most 1.2 eV, or 11% of that one's binding against free atoms). It found 6 forms that the first hadn't, and missed 3. With a denser mesh (and a metal one layer thicker) or a wider sheet, the binding per atom of 12 clusters of four against free atoms moved by at most 0.09 eV (2%). Heaped less flat moved by at most 0.11 eV (10% of its mean size), but for one case whose new search missed the lowest heap, by 2.0 eV.", "doubts": ["Some of these results are doubtful; see the notes after them."], "note": "Its flat form's atoms differ in height by 1.0 Å, so that form isn't a level layer.", "energies_eV": {"binding per atom, against lone adatoms": {"r²SCAN+rVV10": 1.85, "rev-vdW-DF2": 1.87}, "binding of the last atom, against a lone adatom": {"r²SCAN+rVV10": 2.92, "rev-vdW-DF2": 3.0}, "energy per atom over the bulk metal": {"r²SCAN+rVV10": 2.97, "rev-vdW-DF2": 2.98}, "binding per atom, against free atoms": {"r²SCAN+rVV10": 4.61, "rev-vdW-DF2": 4.73}}, "agreement_on_the_sign": {"binding per atom, against lone adatoms": "all 2 methods agree"}, "changes_of_form": ["In PBEsol the flat cluster reacted with the surface."], "reacted_over_the_lowest_intact_in_r²SCAN+rVV10_eV": -1.25, "structures_in_r²SCAN+rVV10": {"surface_cell_ang": [[12.9, 0.0], [0.0, 10.39]], "flat": {"shape": "planar", "raised_atoms": 0, "distances_between_neighbours_ang": [2.37, 2.37, 2.49], "each_atom's_nearest_in_the_slab_ang": ["O 2.01", "O 2.01", "Zn 2.89, Zn 2.89"], "heights_over_the_clean_slab's_highest_atom_but_H_ang": [1.51, 1.51, 2.56], "largest_move_of_a_slab_atom_but_H_ang": 0.5, "bader_charge_e": 0.1, "atoms'_Hirshfeld_moments_muB": [0.6, 0.6, 1.6], "moment_of_the_cell_muB": 3.0, "highest_filled_and_lowest_empty_level_on_the_mesh_from_the_vacuum_eV": [-5.22, -4.16], "binding_within_the_cluster_lifted_off_and_frozen_eV": 7.92, "binding_of_that_frozen_cluster_to_the_slab_eV": 5.91, "distance_to_its_periodic_image_ang": 8.8, "atoms_from_its_middle_ang": ["Ir 1.25 -0.57 -0.35", "Ir -1.25 -0.57 -0.35", "Ir 0.00 1.15 0.70"], "nearest_slab_atoms_ang": ["O -1.70 -1.86 -1.83", "O 1.70 -1.86 -1.83", "Zn 1.52 1.53 -1.73", "Zn -1.52 1.53 -1.73", "Zn 0.00 -0.99 -2.76", "Zn -3.30 -1.06 -2.74", "Zn 3.30 -1.06 -2.74", "O 0.00 0.93 -2.94"]}, "heaped": {"shape": "planar", "raised_atoms": 1, "distances_between_neighbours_ang": [2.35, 2.35, 2.48], "each_atom's_nearest_in_the_slab_ang": ["Zn 4.08", "O 2.02", "O 2.02"], "heights_over_the_clean_slab's_highest_atom_but_H_ang": [3.7, 1.84, 1.84], "largest_move_of_a_slab_atom_but_H_ang": 0.48, "bader_charge_e": 0.13, "atoms'_Hirshfeld_moments_muB": [1.7, 0.5, 0.5], "moment_of_the_cell_muB": 3.0, "highest_filled_and_lowest_empty_level_on_the_mesh_from_the_vacuum_eV": [-5.01, -4.37], "binding_within_the_cluster_lifted_off_and_frozen_eV": 7.96, "binding_of_that_frozen_cluster_to_the_slab_eV": 5.14, "distance_to_its_periodic_image_ang": 9.9, "atoms_from_its_middle_ang": ["Ir 0.00 -0.49 1.24", "Ir 1.24 0.24 -0.62", "Ir -1.24 0.24 -0.62"], "nearest_slab_atoms_ang": ["O 1.67 0.85 -2.50", "O -1.67 0.84 -2.50", "Zn 1.59 -1.34 -2.42", "Zn -1.59 -1.34 -2.43", "Zn 0.00 1.34 -3.35"]}, "reacted": {"shape": "planar", "distances_between_neighbours_ang": [2.43, 2.43, 2.51], "each_atom's_nearest_in_the_slab_ang": ["O 1.80", "O 1.80", "Zn 2.58, Zn 2.58"], "heights_over_the_clean_slab's_highest_atom_but_H_ang": [1.15, 1.15, 2.02], "slab_bonds_parted": {"O–Zn": 4}, "largest_move_of_a_slab_atom_but_H_ang": 2.18, "bader_charge_e": 0.07, "atoms'_Hirshfeld_moments_muB": [0.5, 0.5, 1.4], "moment_of_the_cell_muB": 3.0, "highest_filled_and_lowest_empty_level_on_the_mesh_from_the_vacuum_eV": [-5.46, -4.73], "distance_to_its_periodic_image_ang": 8.6, "atoms_from_its_middle_ang": ["Ir -1.26 0.63 -0.29", "Ir 1.26 0.63 -0.29", "Ir 0.00 -1.26 0.58"], "nearest_slab_atoms_ang": ["O 2.17 2.18 -0.20", "O -2.17 2.18 -0.20", "Zn 0.00 1.10 -2.44", "Zn -1.52 -1.63 -1.47", "Zn 1.52 -1.63 -1.47", "Zn -3.27 1.11 -2.25", "Zn 3.27 1.11 -2.25", "O 0.00 -2.27 -2.52", "Zn -1.66 3.68 -1.46", "Zn 1.66 3.68 -1.46"]}}, "lone_adatom": {"binding_against_the_free_atom_eV": {"r²SCAN+rVV10": 2.76, "PBEsol": 3.07, "rev-vdW-DF2": 2.87}, "in_r²SCAN+rVV10": {"each_atom's_nearest_in_the_slab_ang": ["O 1.88"], "heights_over_the_clean_slab's_highest_atom_but_H_ang": [1.48], "largest_move_of_a_slab_atom_but_H_ang": 0.54, "bader_charge_e": 0.03, "atoms'_Hirshfeld_moments_muB": [0.9], "moment_of_the_cell_muB": 1.0, "highest_filled_and_lowest_empty_level_on_the_mesh_from_the_vacuum_eV": [-5.34, -4.05]}}, "free_atom's_unpaired_electrons": {"r²SCAN+rVV10": 3.0, "PBEsol": 3.0, "rev-vdW-DF2": 3.0, "HSE06+D3(BJ)": 3.0}, "bulk_metal_cohesive_energy_eV": {"r²SCAN+rVV10": 7.58, "PBEsol": 8.38, "rev-vdW-DF2": 7.71}, "clean_slab_in_r²SCAN+rVV10": {"band_edges_from_the_vacuum_on_a_2x2_mesh_through_Gamma_eV": [-5.91, -4.65]}, "other_runs": "Those of the lone adatom, the clean slab and the other references are in this pair's record of two atoms, and each smaller cluster's in its own.", "notes_on_the_results": {"doubts": ["With 3 Ir, a heaped structure that was about 0.7 eV lower on the rough settings didn't keep that form as it was relaxed further. So the heaped one that is left lies high, and the energies that would rest on it are left out.", "With 1, 2 and 3 Ir a reacted structure lies lower in r²SCAN+rVV10, so the intact ones that the energies use are only metastable."]}, "run_times": ["relaxations with a learned potential, and not DFT, 4 runs (131 atoms): 1 to 21 s each on one shared H100.", "search for a cluster's structures on the learned potential PET-MAD-S v1.6.0 (131 atoms): 1,057 s on 8 vCPUs (AMD EPYC).", "search for a cluster's structures on the learned potential PET-OMat-S v1.0.0 (131 atoms): 1,936 s on 8 vCPUs (AMD EPYC).", "r²SCAN+rVV10 points of a first look at a cluster, in the DFT code, 10 runs (131 atoms): 208 to 779 s each on 8 vCPUs (AMD EPYC, Intel Xeon).", "r²SCAN+rVV10 points of a first look at a cluster (first steps chosen on PET-MAD-S v1.6.0, corrected to them), in the DFT code, 5 runs (131 atoms): 206 to 591 s each on 8 vCPUs (AMD EPYC, Intel Xeon).", "r²SCAN+rVV10 points of a first look at a cluster (first steps chosen on PET-OMat-S v1.0.0, corrected to them), in the DFT code, 5 runs (131 atoms): 259 to 694 s each on 8 vCPUs (AMD EPYC, Intel Xeon).", "r²SCAN+rVV10 points that relax a cluster (first steps chosen on PET-MAD-S v1.6.0, corrected to them), in the DFT code, 2 runs (131 atoms): 501 to 676 s each on 8 vCPUs (Intel Xeon).", "r²SCAN+rVV10 points that relax a cluster, in the DFT code, 3 runs (131 atoms): 135 to 364 s each on 8 vCPUs (AMD EPYC, Intel Xeon).", "r²SCAN+rVV10 points that relax a cluster, with the search for lower states (first steps chosen on PET-MAD-S v1.6.0, corrected to them), in the DFT code (131 atoms): 1,624 s on 16 vCPUs (AMD EPYC).", "r²SCAN+rVV10 points that relax a cluster, with the search for lower states, in the DFT code, 2 runs (131 atoms): 550 to 1,421 s each on 16 vCPUs (AMD EPYC).", "PBEsol points that relax a cluster, with the search for lower states (first steps chosen on PET-MAD-S v1.6.0, corrected to them), in the DFT code (131 atoms): 639 s on 16 vCPUs (AMD EPYC).", "rev-vdW-DF2 points that relax a cluster, with the search for lower states (first steps chosen on PET-MAD-S v1.6.0, corrected to them), in the DFT code (131 atoms): 661 s on 16 vCPUs (AMD EPYC).", "r²SCAN+rVV10 single points of a cluster lifted off its slab, with the search for lower states, in the DFT code, 2 runs (3 atoms): 189 to 457 s each on 8 vCPUs (AMD EPYC, Intel Xeon).", "PBEsol points that relax a cluster, with the search for lower states, in the DFT code (131 atoms): 476 s on 16 vCPUs (AMD EPYC).", "rev-vdW-DF2 points that relax a cluster, with the search for lower states, in the DFT code (131 atoms): 519 s on 16 vCPUs (AMD EPYC)."]}